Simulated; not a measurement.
{"reaction": "MoF5 + SiCl4 → MoClF4 + SiCl3F", "what": "Exchange of ligands in the gas: F on Mo changes places with Cl on the Si of SiCl4.", "about": "One reaction of two uncharged molecules in the gas. The first is a precursor for atomic layer or chemical vapour deposition, a fragment of one or the product of its earlier exchanges, and the other a co-reactant, etchant, by-product or radical that it may meet. Such reactions run where doses overlap, and are only analogues of those on a surface. The reaction was listed by rule, so the same pair may react faster in another way, and its molecules may never have been made. Each is taken as a monomer, though some, such as BH3 and many of Al's, dimerise. Formulas show which atoms are joined, and no multiple bonds.", "method": {"program": "PySCF 2.15.1, in Gaussian basis sets with density fitting. Elements beyond Kr have scalar-relativistic core potentials, and lighter ones no relativity.", "search": "The learned potential OrbMol-v2 searched each molecule's shapes, conformers and spins. It sought the path from random guesses with the bonds half made, and by drawing the free molecules together, and followed each saddle down on both sides. Isomers of one complex are taken to interconvert freely.", "structures": "The lowest few forms of each molecule and the lowest path's saddles were relaxed in ωB97X-D3(BJ), in def2-TZVP with def2-SVP on C and H. So were that path's intermediates, and the reactants' complex and the deepest one where the potential binds them by over 34 kJ/mol, in one whole spin. That functional also gave the harmonic vibrations (by finite differences), the dipoles, the Mayer bond orders and the Hirshfeld charges, whose free atoms are spherical, spin-restricted Hartree–Fock ones.", "energies": "Single points on those structures in def2-TZVPD, with no counterpoise correction. ωB97M-V is the main method, and each molecule has the spin that is lowest in it. Open shells are unrestricted, and so is a singlet saddle, pair's complex or molecule with a partly filled d shell, where ωB97X-D3(BJ) finds that lower. Those states were tested for stability only in that functional, from which the others start. The d⁰ molecules of Cr, Ru and Os were tested too, unless a doubt says otherwise, but are taken as open shells only where all four functionals prefer that by 8 kJ/mol or more, since exact exchange favours it. Other singlet molecules are restricted and untested. r²SCAN has no exact exchange, and usually puts barriers too low. Spin–orbit coupling is left out, but for the levels of free O, OH and halogen atoms, which are from separate first-order PBE0 runs in our DFT code.", "CCSD(T)": "On restricted Hartree–Fock orbitals with a frozen core, in def2-TZVPP, plus MP2's change on going to def2-QZVPP. It isn't extrapolated to a complete basis. Transition metals' outer s and p shells, and the d shells of Ga to Br and In to I, are correlated in these valence bases with no counterpoise correction, which overbinds their saddles and complexes (by up to 26 kJ/mol, or 39%, in a few tests in MP2).", "thermal_terms": "Ideal gases at 1 bar, of rigid rotors with unscaled harmonic vibrations, each in one conformer. The entropy of modes under about 100 cm⁻¹ is damped by Grimme's formula. All the methods share these terms.", "rates": "Transition-state theory from the free reactants over each saddle, with Eckart's tunnelling. That is in series with their meeting, as hard spheres 5 Å across, and with the products' parting, by detailed balance with such a meeting (or for a single product, with its falling apart at kT/h). They're forward rates, in the limit of high pressure, with any complex in a steady state. An error of 10 kJ/mol changes one eightfold at 300 °C. The shared entropies' error can be tenfold too, and isn't in the spread."}, "known_errors": ["Against measurements on small molecules, ωB97M-V missed three of our five marks. Its reaction enthalpies are off by 7 kJ/mol on average (8%) in 27 cases with no transition metal, which passed, and by 20 (24%) in 14 with one, which missed. Its 16 rates of abstraction are off threefold on average, which passed. Its 12 other rates are off twentyfold, and their changes between like cases by 106%, which missed. The worst are its only two of transition metals: Ti(NMe2)4 with NH3 is ten million times too slow, for no known reason, and Fe(CO)4 with H2, which changes spin, 20,000 times too fast. Its 20 activation energies are off by 7 kJ/mol (42%), which missed. In that order CCSD(T), which lacks that Ti case, is off by 6%, 16%, elevenfold, eightfold and 21%. Four more cases have no calculated rate. Nearly all the rates are of silanes and germanes, and none is of Mo, W, Ru, Rh or Ir, nor of an exchange between centres, a silylation, an addition to an oxo or a transfer of O.", "In 47 random cases with a rate, most of them small, a separate search from other random starts gave one over ten times higher in 1 (2%), by 300,000 times, and over ten times lower in 2.", "DFT refines only the potential's lowest saddle for a stage, unless that fails. "], "molecules": {"MoF5": {"spin": "doublet", "reacting_bonds": ["Mo–F 1.81 Å, order 0.96"], "charges_e": ["Mo +1.08"], "dipole_D": 0.73, "symmetry_number": 2}, "SiCl4": {"spin": "singlet", "reacting_bonds": ["Si–Cl 2.02 Å, order 1.25"], "charges_e": ["Si +0.34"], "dipole_D": 0.01, "symmetry_number": 12}, "MoClF4": {"spin": "doublet", "reacting_bonds": ["Mo–Cl 2.21 Å, order 1.17"], "charges_e": ["Mo +0.98"], "dipole_D": 0.1, "symmetry_number": 2}, "SiCl3F": {"spin": "singlet", "reacting_bonds": ["Si–F 1.58 Å, order 1.18"], "charges_e": ["Si +0.42"], "dipole_D": 0.54, "symmetry_number": 3}}, "reaction_enthalpy_at_298_K_kJ_mol": {"ωB97M-V": -52.0, "PW6B95-D3(BJ)": -57.4, "PBE0-D3(BJ)": -52.4, "r²SCAN-D4": -56.5, "CCSD(T)": -63.0, "range": "11.0 kJ/mol, 20% of their mean size", "signs": "agree"}, "of_which_zero_point_kJ_mol": 2.2, "reaction_entropy_at_298_K_J_mol_K": 4.5, "ωB97M-V_reaction_free_energy_at_1_bar_kJ_mol": {"100 °C": -54.0, "200 °C": -54.8, "300 °C": -55.8, "400 °C": -56.8}, "paths": [{"whole_spin": "doublet", "tries": 192, "path": "The lowest found. A lower one may exist.", "stages": [{"saddle_between": "the reactants' complex and the products' complex, by descents in DFT", "imaginary_mode_cm-1": "85i", "enthalpy_over_the_free_reactants_at_298_K_kJ_mol": {"ωB97M-V": 28.1, "PW6B95-D3(BJ)": 25.1, "PBE0-D3(BJ)": 32.2, "r²SCAN-D4": 25.3, "range": "7.1 kJ/mol, 26% of their mean size", "signs": "agree"}, "of_which_zero_point_kJ_mol": 4.0, "entropy_at_298_K_J_mol_K": -179.8, "parting": ["Mo–F 2.10 Å, order 0.32", "Si–Cl 2.39 Å, order 0.58"], "forming": ["Mo–Cl 2.42 Å, order 0.72", "Si–F 1.78 Å, order 0.67"], "charge_on_the_first_reactants_atoms_e": 0.04, "spin_on_them": 0.96, "structure_Å": "Mo 0.00 0.00 0.00; F -0.48 1.73 -0.20; F 1.41 0.26 1.13; F -1.18 -0.27 1.39; F 0.24 -1.77 -0.27; F -1.40 -0.27 -1.55; Cl -1.68 1.85 -3.35; Si -0.93 -0.03 -3.25; Cl 0.26 -0.20 -4.93; Cl -2.25 -1.52 -3.72; Cl 1.15 0.27 -2.11"}]}], "rates": {"°C": [100, 200, 300, 400], "log10_rate_constant_cm3_per_molecule_and_s": {"ωB97M-V": [-19.8, -18.8, -18.1, -17.6], "PW6B95-D3(BJ)": [-19.4, -18.5, -17.9, -17.4], "PBE0-D3(BJ)": [-20.4, -19.3, -18.5, -18.0], "r²SCAN-D4": [-19.4, -18.5, -17.9, -17.4], "range": [1.0, 0.8, 0.6, 0.6]}, "ωB97M-V_log10_chance_per_collision": [-10.2, -9.2, -8.6, -8.1], "ωB97M-V_limited_at_300_°C_by": "a saddle", "ωB97M-V_tunnelling_factor_at_the_highest_saddle": [1.0, 1.0, 1.0, 1.0]}, "run_times": ["search over shapes, conformers and spins, with the learned potential OrbMol-v2, 4 runs (5 to 6 atoms): 10 to 21 s each on 4 vCPUs (AMD EPYC, Intel Xeon).", "ωB97X-D3(BJ) relaxations and vibrations, and single points in four functionals, in PySCF, 2 runs (6 atoms): 1,001 to 1,111 s each on 16 vCPUs (AMD EPYC).", "ωB97X-D3(BJ) relaxations and vibrations, and single points in four functionals, in PySCF, 2 runs (5 atoms): 98 to 105 s each on 8 vCPUs (AMD EPYC).", "search for a reaction's path, with the learned potential OrbMol-v2, 2 runs (11 atoms): 137 to 327 s each on 16 vCPUs (AMD EPYC, Intel Xeon).", "ωB97X-D3(BJ) saddle search and vibrations, and single points in four functionals, in PySCF (11 atoms): 8,741 s on 16 vCPUs (Intel Xeon).", "CCSD(T) in a triple-zeta basis, and MP2 in that and a quadruple-zeta one, in PySCF, 2 runs (6 atoms): 2,397 to 2,412 s each on 16 vCPUs (AMD EPYC).", "CCSD(T) in a triple-zeta basis, and MP2 in that and a quadruple-zeta one, in PySCF, 2 runs (5 atoms): 164 to 212 s each on 8 vCPUs (AMD EPYC)."]}